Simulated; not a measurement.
{"series": "The 180° wall on (21-30), an IDB* with a kink every 2½ cells, whose step moves those kinks, in AlN alloyed with Ga, in arrangement 3", "what_changes": "the share of its Al that is replaced", "about": "These values are gathered from the members' own records, and the series may have further members that aren't given here. A pair of members is compared in the methods that have both. The methods disagree on it if two put it in opposite orders, each by more than any stated margin, and it's otherwise too close to tell if one is within that margin. Signs are counted likewise. A percentage is null where the mean size is within the margin. Agreement between methods doesn't show that they're right.", "quantities": [{"quantity": "the wall's energy, in mJ/m²", "methods_and_checks": ["Plane-wave PAW DFT at 0 K in the DFT code. The structures are r²SCAN+rVV10's, and the other methods are single points on those, scaled to their own lattices. No directly measured wall energy was found to check these against."], "members": [{"member": "8.3%", "r²SCAN+rVV10": 302.0, "r²SCAN": 287.0, "PBEsol": 296.0, "LDA": 313.0, "HSE06": 291.0}, {"member": "16.7%", "r²SCAN+rVV10": 316.0, "r²SCAN": 301.0, "PBEsol": 307.0, "LDA": 325.0, "HSE06": 303.0}, {"member": "25.0%", "r²SCAN+rVV10": 320.0, "r²SCAN": 304.0, "PBEsol": 310.0, "LDA": 329.0, "HSE06": 305.0}, {"member": "33.3%", "r²SCAN+rVV10": 329.0, "r²SCAN": 313.0, "PBEsol": 317.0, "LDA": 337.0, "HSE06": 313.0}, {"member": "41.7%", "r²SCAN+rVV10": 342.0, "r²SCAN": 326.0, "PBEsol": 327.0, "LDA": 349.0, "HSE06": 324.0}, {"member": "50.0%", "r²SCAN+rVV10": 344.0, "r²SCAN": 327.0, "PBEsol": 328.0, "LDA": 351.0, "HSE06": 325.0}, {"member": "58.3%", "r²SCAN+rVV10": 355.0, "r²SCAN": 338.0, "PBEsol": 337.0, "LDA": 360.0, "HSE06": 334.0}, {"member": "66.7%", "r²SCAN+rVV10": 365.0, "r²SCAN": 347.0, "PBEsol": 345.0, "LDA": 370.0, "HSE06": 343.0}, {"member": "75.0%", "r²SCAN+rVV10": 368.0, "r²SCAN": 350.0, "PBEsol": 347.0, "LDA": 372.0, "HSE06": 344.0}, {"member": "83.3%", "r²SCAN+rVV10": 380.0, "r²SCAN": 361.0, "PBEsol": 357.0, "LDA": 382.0, "HSE06": 355.0}, {"member": "91.7%", "r²SCAN+rVV10": 390.0, "r²SCAN": 370.0, "PBEsol": 364.0, "LDA": 390.0, "HSE06": 363.0}], "agreement": {"margin": 10.0, "all methods": {"on_each_member's_sign": {"agree": 11, "disagree": 0}, "on_each_pair's_order": {"agree": 43, "disagree": 0, "too_close_to_tell": 12}}, "r²SCAN against r²SCAN+rVV10": {"on_each_member's_sign": {"agree": 11, "disagree": 0}, "on_each_pair's_order": {"agree": 49, "disagree": 0, "too_close_to_tell": 6}, "mean_difference": -17.0, "mean_absolute_difference_as_percent_of_the_mean_size": 4.9, "mean_absolute_difference_in_changes_between_members_as_percent_of_their_mean_size": 5.6}, "PBEsol against r²SCAN+rVV10": {"on_each_member's_sign": {"agree": 11, "disagree": 0}, "on_each_pair's_order": {"agree": 43, "disagree": 0, "too_close_to_tell": 12}, "mean_difference": -16.0, "mean_absolute_difference_as_percent_of_the_mean_size": 4.6, "mean_absolute_difference_in_changes_between_members_as_percent_of_their_mean_size": 22.5}, "LDA against r²SCAN+rVV10": {"on_each_member's_sign": {"agree": 11, "disagree": 0}, "on_each_pair's_order": {"agree": 47, "disagree": 0, "too_close_to_tell": 8}, "mean_difference": 6.09, "mean_absolute_difference_as_percent_of_the_mean_size": 1.8, "mean_absolute_difference_in_changes_between_members_as_percent_of_their_mean_size": 11.5}, "HSE06 against r²SCAN+rVV10": {"on_each_member's_sign": {"agree": 11, "disagree": 0}, "on_each_pair's_order": {"agree": 45, "disagree": 0, "too_close_to_tell": 10}, "mean_difference": -19.2, "mean_absolute_difference_as_percent_of_the_mean_size": 5.5, "mean_absolute_difference_in_changes_between_members_as_percent_of_their_mean_size": 18.4}}}]}